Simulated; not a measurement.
{"formula": "Hf3O", "space_group": "R32", "property": "orbital make-up of the electronic states", "method": {"name": "r²SCAN, with Löwdin's projections of the states", "program": "our DFT code", "known_error": "In our tests on 61 crystals, our DFT code and VASP agreed within 0.05 eV on a centre and 1 point on a share nine times in ten, but another choice of orbitals often changes a share by 10 to 60% of itself, and typically moves a centre by 0.1 eV, or by 0.3 for an early metal's d and 0.7 for a metal's p."}, "notes": ["Our DFT code projects the states on free atoms' orbitals, made orthogonal by Löwdin's method, and our own script averages over energy, so counts and shares are approximate.", "A shell's centre is the mean energy of the middle 80% of its filled states, over all its element's atoms, and its marks are the means around their 10% and 90% points. Its count includes its share of the bonds, so a formally empty shell has one too.", "What a shell has below the lowest energy that is counted, as in the 2s bands of N, O and F, is left out, so its count can be short.", "Energies are from the Fermi level, and states are counted down to −12 eV. A shell may have gaps between its marks, so its centre is a mean and needn't be a level. Weight in a distant band can pull a mark far out, and the centre too.", "Densities of states are of both spins, and are converged to about 5%, except beside narrow peaks and in dips. Those at the Fermi level are averaged over about 0.1 eV, so beside a steep edge they take in its tail.", "The rest of the states lies in shells that aren't named, such as most elements' outer s, or in no orbital, as between the atoms. Most metals' empty p shells aren't projected on, so their neighbours' counts and shares take in part of that weight.", "These states are calculated without spin–orbit coupling, which would split Hf 5d."], "structure": {"cell": {"a": 5.57, "c": 30.594}, "sites": [["Hf", "9d", 0.3365, 0, 0], ["Hf", "9e", 0.3382, 0, 0.5], ["Hf", "18f", 0.0008, 0.6631, 0.0835], ["O", "6c", 0, 0, 0.2084], ["O", "6c", 0, 0, 0.3749]], "relaxed_in": "r²SCAN", "starting_structure": "a guess, made by putting other elements into another crystal's structure, and relaxing or resizing it with learned potentials"}, "values": {"filled_shells": {"Hf 5d": {"electrons_per_atom": 2.9, "centre_eV": -2.0, "lower_mark_eV": -6.3, "upper_mark_eV": -0.5}, "O 2p": {"electrons_per_atom": 4.8, "centre_eV": -7.63, "lower_mark_eV": -8.3, "upper_mark_eV": -5.7}}, "states_at_the_fermi_level_per_eV_per_atom": 0.29, "mean_states_per_eV_per_atom_in_ranges_from_the_fermi_level": {"−1.5 to 0 eV": 0.66, "−0.3 to 0 eV": 0.35, "0 to 0.3 eV": 0.53, "0 to 1.5 eV": 0.64}, "shares_at_the_fermi_level_percent": {"Hf 5d": 91, "O 2p": 2, "the rest": 7}, "states_at_the_fermi_level_per_eV_per_atom_of_its_element": {"Hf 5d": 0.36, "O 2p": 0.022}}, "ground_state": {"method": "r²SCAN", "program": "our DFT code", "energy_above_hull_meV_per_atom": 8, "magnetic_order": "none"}, "notes_on_the_results": {"notes": ["Within 1.5 eV of the Fermi level the density of states, per eV and atom and averaged over about 0.1 eV, is highest (0.97) at +0.90 eV. Within 1.5 eV of the Fermi level it is lowest (0.28) at −0.05 eV."]}, "run_times": {"this_property": ["Our DFT code, r²SCAN single point with density of states (16 atoms, 8×8×8 k-mesh, 14×14×14 k-mesh for the density of states): 5.3 min on 16 vCPUs (Intel Xeon)."]}}